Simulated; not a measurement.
{"subject": "A step of wet etching: the Zr–N bond of Zr(NH₂)₃–NHZr(NH₂)₃, attacked in water by H₃O⁺ (hydrolysis), with 3 further water molecules", "context": "The cluster is a free molecule that stands for one site of a nitrogen-rich nitride of Zr, with no lattice to hold it. A metal starts with at most four neighbours here, fewer than it has in many solids, and so may react far more easily than its film. Its levels include its uptake of water, which is taken to be fast, so they aren't like for like with a nonmetal's. It can take up only the case's own few waters, which it shares with any second metal, so it may still have too few. The etchant is met in acid baths. Clusters and etchants are crossed systematically, so this needn't be a workable etch, and one step's rate isn't a film's etch rate.", "cluster_smiles": "[NH2][Zr]([NH2])([NH2])[NH:2][Zr:1]([NH2])([NH2])[NH2]", "etchant_smiles": "[OH3+:3]", "numbered_atoms": "1 is the centre, 2 leaves it, and 3 or an atom like it attacks. Protons on N, O, S and halogens are free to move, so the names are of the starting forms.", "total_charge": 1, "method": {"search": "A learned potential (OrbMol-v2), with a correction for the solvent that we fitted to DFT, searched at random for the complexes, intermediates and saddles, with protons passing directly or by way of the other molecules. It kept only paths on which the named etchant breaks the named bond, though a water may bind the centre too, and which leave the cluster's other bonds whole. So an attack by another of the molecules, on another bond or on a capping group may be faster.", "structures_and_vibrations": "B3LYP-D4 in PySCF, in a C-PCM continuum of water with SMD's radii (but at least 2 Å for metals), then converged the lowest candidates, followed each saddle downhill to both its ends by relaxations in short steps, and gave the vibrations, by differences of its forces. Its basis is def2-SVP on H to F, and def2-TZVP on heavier atoms without the main groups' f functions, with diffuse functions on N, chalcogens and halogens. Every structure, vibration and energy here is from DFT or beyond. "}, "no_result": "No relaxation of [NH2][Zr]([NH2])([NH2])[NH][Zr]([NH2])([NH2])[NH2] converged with its bonds intact.", "run_times": ["search by a learned potential (OrbMol-v2) plus a model of solvation (35 atoms): 887 s on 32 vCPUs (AMD EPYC).", "search by a learned potential (OrbMol-v2) plus a model of solvation, 4 runs (12 to 22 atoms): 34 to 353 s each on 16 vCPUs (AMD EPYC, Intel Xeon).", "relaxation of the lowest candidates by B3LYP-D4 in C-PCM water, in PySCF, 2 runs (22 atoms): 437 to 2,245 s each on 8 vCPUs (AMD EPYC).", "relaxation of the lowest candidates by B3LYP-D4 in C-PCM water, in PySCF, 4 runs (3 to 13 atoms): 17 to 162 s each on 4 vCPUs (AMD EPYC, Intel Xeon).", "vibrations by B3LYP-D4 in C-PCM water, in PySCF, 4 runs (3 to 13 atoms): 7 to 360 s each on 4 vCPUs (AMD EPYC, Intel Xeon).", "search by a learned potential (OrbMol-v2) plus a model of solvation (3 atoms): 10 s on 4 vCPUs (AMD EPYC)."]}